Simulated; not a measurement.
{"formula": "BaPdAl4", "space_group": "Cmcm", "property": "Bader charges", "method": {"name": "r²SCAN, with Bader's analysis of the density", "program": "our DFT code", "known_error": "In our tests on over 100 crystals, our DFT code's and VASP's mean charges of an element differed by 0.01 e in the median, and by about 0.3 e at most, in perchlorates, where our DFT code's match a calculation with all the electrons."}, "notes": ["Sites are numbered by element in the order of the structure's list, and are given only where an element's atoms differ by 0.05 e or more.", "A Bader charge is not an oxidation state: in a salt it's usually smaller, and in an alloy it also counts how the atoms share the space.", "Our own script averages the atoms' charges, and gives any maximum of the density on a bond between two like atoms of a non-metal or metalloid to those atoms.", "Electrons between the atoms, as in an electride, count as an atom's unless the density has a maximum there."], "values": {"mean_charges_e": {"Ba": 1.0, "Pd": -3.16, "Al": 0.54}, "charges_of_unlike_sites_e": {"Al1": -0.34, "Al2": 0.43, "Al3": 1.04}, "mean_basin_volumes_Å3": {"Ba": 24.8, "Pd": 32.2, "Al": 17.7}}, "structure": {"cell": {"a": 4.365, "b": 16.808, "c": 6.959}, "sites": [["Ba", "4c", 0, 0.3838, 0.25], ["Pd", "4c", 0, 0.7221, 0.25], ["Al", "4a", 0, 0, 0], ["Al", "4c", 0, 0.5769, 0.25], ["Al", "8f", 0, 0.1923, 0.058]], "relaxed_in": "r²SCAN", "starting_structure": "a guess, made by putting other elements into a known structure and scaling its cell"}, "ground_state": {"method": "r²SCAN", "program": "our DFT code", "energy_above_hull_meV_per_atom": 138, "magnetic_order": "none"}, "run_times": {"this_property": ["Our DFT code, r²SCAN single point with Bader charges (12 atoms, 360 k-points): 14 s on 16 vCPUs (Intel Xeon)."]}}